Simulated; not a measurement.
{"material": "P2₁3 PdGa(110) on I-42d CuInTe₂(110)", "family": "metals on semiconductors and insulators", "design": {"substrate": "CuInTe2", "film": "PdGa", "fit": 1}, "method": "One abrupt interface between two stoichiometric slabs in vacuum, at 0 K, with the film strained to the substrate. Indices are on the axes of each space group's standard setting. Each crystal was relaxed beforehand in r²SCAN+rVV10 in VASP. The learned potential PET-MAD ranked its faces and endings, and with D3 chose the arrangement, and but for magnetic metals and some other magnets set the film's thinning and inner displacements and each slab's far face, which DFT holds as they are. r²SCAN+rVV10 in our DFT code (PAW, 480 eV, dipole correction) relaxed up to 6 Å on each side of the interface, and the same atoms of each slab alone, for up to three pairs of endings. The values are those of the pair with the highest work of separation less the cost of its two cuts, which is the potential's less what the bare slabs gain in DFT. Band edges are those of the unstrained bulk crystals in HSE06, plus any spin–orbit shift from r²SCAN in VASP, lined up by the atoms' potentials in each slab's middle, and followed to the interface along any field there.", "check_against_measurements": {"summary": "The barriers were compared with published measurements on 249 pairs, whatever face was measured and with a pair's two barriers related by its measured gap, and were 0.45 eV off for electrons and 0.53 for holes (root mean square), with the largest misses on wide gaps. Their differences between two substrates under one metal beat predicting none, though for electrons only narrowly without the gaps of over 5 eV, but those between two metals on one substrate didn't: they were 0.44 eV off against 0.38, though 70% of those measured at 0.2 eV or more had the right sign. The works were compared with those of 62 pairs, mostly from liquid drops on ceramics or glass and then raised by 28% (the median by which the solid metals' calculated surface energies exceed their liquids' measured surface tensions), and were 0.76 J/m² too high on average, most of all on nitrides, SiC and diamond, and their differences were worse than predicting none (1.04 against 0.54 J/m²). The dipole is unchecked. Where two metals' barriers were calculated to differ by 0.65 eV or more, the measured difference was typically a third of that, so a ranking of metals is the calculation's, and may not hold in real contacts. The 25 electron barriers that were calculated at 0.6 eV or less, with 1.5 eV or more for holes, were 0.5 eV too low on average. About a fifth of the library was added after this comparison: most of its magnets, ordered alloys and semimetals, every crystal of over 24 atoms, and those with Pr, Nd or a noble gas. Eleven electron barriers with those metals, seven of them Cr's, were then 0.77 eV off, or 0.43 without Cr on BN, which was 2.2 eV too low. Three more were stopped unfinished.", "properties": {"electron barrier": {"bar": "missed, with an error in a change of substrate of 0.63 eV, against a bar of 0.40 and 1.31 for predicting no change", "least_change_taken_as_resolved": "0.65 eV"}, "hole barrier": {"bar": "missed, with an error in a change of substrate of 0.80 eV, against a bar of 0.40 and 1.71 for predicting no change", "least_change_taken_as_resolved": "0.8 eV"}}, "failed": {"a barrier's change between two metals on one substrate": "an error of 0.44 eV, against a bar of 0.40 and 0.38 for predicting no change", "work of separation": "an error in a change of 1.04 J/m², against a bar of 0.45 and 0.54 for predicting no change"}}, "known_limit": "Against measurements of liquid metals on crystals with a gap, this method's works of separation did worse than predicting no change. They are those of ideal, clean faces, and can be many times the measured ones, above all on diamond, SiC and nitrides. Our DFT code often warns that a k-mesh, which is shifted off Γ, lacks the crystal's symmetry. For 107 bulk crystals with that warning, the HSE06 gaps were within 0.1 eV of VASP's. Its effect on the slabs is untested.", "warnings": ["Nothing tests how far the two crystals would react in time, or whether this interface could be grown. Other faces, endings or oxygen contents can give very different values."], "caution": "Some of these results are doubtful; see the notes after them.", "substrate": {"formula": "CuInTe2", "space_group": "I-42d", "lattice_lengths_A": [6.209, 6.209, 12.407], "face": "(110)", "cells_in_the_ending": 1, "outer_planes_before_relaxing": "CuInTe, Te at 0.3 Å, CuInTe at 2.3 Å, Te at 2.5 Å", "on_the_relaxed_bare_face": "each element's outermost atom lies at a depth of 0.0 Å for Te, 0.8 Å for In and 0.9 Å for Cu", "hse06_gap_eV": 0.83, "r2scan_rvv10_gap_without_spin_orbit_coupling_eV": 0.46, "spin_orbit_coupling_included": true, "bare_ionisation_energy_eV": 4.99, "bare_electron_affinity_eV": 4.16}, "film": {"formula": "PdGa", "space_group": "P2_13", "lattice_lengths_A": [4.889, 4.889, 4.889], "face": "(110)", "cells_in_the_ending": 1, "outer_planes_before_relaxing": "PdGa, Pd₂ at 0.9 Å, PdGa at 1.7 Å, Ga at 2.4 Å", "on_the_relaxed_bare_face": "each element's outermost atom lies at a depth of 0.0 Å for Ga and 0.1 Å for Pd", "note": "The lattice lengths are the unstrained crystal's, and the bare levels the strained film's.", "bare_work_function_eV": 4.63}, "fit": "3 cells of PdGa(110) on 2 of CuInTe₂(110), with [1-11] along [1-10], in 108.9 Å² and 184 atoms; the film is strained by +3.7% and +3.6% in the plane and −3.5% along its normal", "values": {"electron_barrier_eV": 0.37, "hole_barrier_eV": 0.46, "work_of_separation_J_per_m2": 1.3, "shortest_distance_across_A": 2.41, "interface_dipole_eV": 0.09}, "standard_errors": {}, "definitions": {"electron_barrier_eV": "The substrate's conduction edge less the Fermi level.", "hole_barrier_eV": "The Fermi level less the substrate's valence edge.", "work_of_separation_J_per_m2": "The energy to part the interface into two relaxed slabs, with the film still strained.", "shortest_distance_across_A": "The shortest distance between an atom of the substrate and one of the film.", "interface_dipole_eV": "How far joining raises the film's levels against the substrate's, from where a common vacuum level puts them."}, "search": ["the learned potential PET-MAD, with D3's dispersion, relaxed 96 placings of 3 pairs of endings, and has a work of separation of 1.39 J/m² for this one", "CuInTe₂ ends, before relaxing and in one cell of its face, in CuInTe, Te at 0.3 Å, CuInTe at 2.3 Å, Te at 2.5 Å", "PdGa ends, before relaxing and in one cell of its face, in PdGa, Pd₂ at 0.9 Å, PdGa at 1.7 Å, Ga at 2.4 Å", "PdGa is chiral, and the search may have laid it in either hand"], "other_endings": ["in the same DFT with PdGa ending in Ga, PdGa at 0.6 Å, Pd₂ at 1.5 Å, PdGa at 2.4 Å, which ranks 0.09 J/m² behind: electron barrier 0.37 eV, hole barrier 0.47 eV, dipole +0.25 eV and work of separation 1.13 J/m², with a bare work function of 4.78 eV for PdGa and Ga–Cu nearest across (its joined cell's furthest atom, of In, moved 1.64 Å; less sure, for a rearranged joined cell)", "in the same DFT with PdGa ending in Ga, Ga at 0.4 Å, PdGa at 1.1 Å, Pd₂ at 2.0 Å, which ranks 0.37 J/m² behind: electron barrier 0.39 eV, hole barrier 0.44 eV, dipole −0.07 eV and work of separation 0.94 J/m², with a bare work function of 4.48 eV for PdGa and Ga–Cu nearest across (its joined cell's furthest atom, of In, moved 1.18 Å)"], "bonding": "shortest distance across 2.41 Å (Ga–Cu, the film's atom first); contacts within 1.17 times their covalent radii and 0.7 Å of both atoms' shortest: Ga–Cu 1.8 per nm² at 2.41–2.45 Å, Pd–Te 7.3 per nm² at 2.65–3.06 Å, Pd–In 6.4 per nm² at 2.70–2.88 Å, Ga–Te 1.8 per nm² at 2.72–2.74 Å, Pd–Cu 2.8 per nm² at 2.72–2.82 Å, Ga–In 0.9 per nm² at 2.93 Å", "structure": {"cell_A": [[5.073, 7.167, 0.0], [-10.127, 7.167, 0.0], [0.0, 0.0, 50.4]], "symbols": "Te Cu In Te Te Cu In Te Te Cu In Te Te Cu In Te Te Cu In Te Te Cu In Te Te Cu In Te Te Cu In Te Te Cu In Te Te Cu In Te Te Cu In Te Te Cu In Te Te Cu In Te Te Cu In Te Te Cu In Te Te Cu In Te Te Cu In Te Te Cu In Te Te Cu In Te Te Cu In Te Te Cu In Te Te Cu In Te Ga Ga Pd Ga Pd Pd Pd Ga Ga Ga Pd Ga Pd Pd Pd Ga Ga Ga Pd Ga Pd Pd Pd Ga Ga Ga Pd Ga Pd Pd Pd Ga Ga Ga Pd Ga Pd Pd Pd Ga Ga Ga Pd Ga Pd Pd Pd Ga Ga Ga Pd Ga Pd Pd Pd Ga Ga Ga Pd Ga Pd Pd Pd Ga Ga Ga Pd Ga Pd Pd Pd Ga Ga Ga Pd Ga Pd Pd Pd Ga Ga Ga Pd Ga Pd Pd Pd Ga Ga Ga Pd Ga Pd Pd Pd Ga", "substrate_atoms": 88, "positions_from_the_learned_potential_A": [[-0.02, 2.8, 7.24], [2.16, 3.86, 8.05], [-3.05, 7.35, 8.06], [2.29, 6.18, 7.13], [-6.37, 9.68, 9.46], [-6.12, 7.07, 9.39], [-3.8, 10.81, 9.59], [-1.06, 6.42, 9.76], [2.63, 6.36, 11.61], [-2.52, 7.16, 11.74], [-7.59, 10.72, 11.76], [-0.08, 2.56, 11.91], [-1.35, 6.15, 13.81], [-3.79, 10.75, 13.96], [-6.33, 7.17, 13.96], [-6.24, 9.98, 14.11], [0.09, 2.81, 16.0], [2.54, 3.58, 16.15], [-2.53, 7.17, 16.15], [2.45, 6.15, 16.3], [-6.41, 9.73, 18.2], [-6.33, 7.17, 18.35], [-3.79, 10.75, 18.35], [-1.17, 6.39, 18.5], [2.63, 6.39, 20.39], [-2.53, 7.17, 20.54], [2.54, 3.58, 20.54], [-0.08, 2.56, 20.69], [-1.35, 6.15, 22.59], [-3.79, 10.75, 22.74], [-6.33, 7.17, 22.74], [-6.24, 9.98, 22.89], [0.14, 2.79, 24.75], [-7.55, 10.75, 24.96], [-2.52, 7.17, 24.94], [2.43, 6.14, 25.08], [-6.38, 9.85, 27.13], [-6.45, 7.33, 26.92], [-3.77, 10.84, 26.95], [-1.24, 6.22, 27.27], [2.66, 6.07, 28.95], [-0.25, 0.35, 29.3], [-5.51, 10.28, 29.94], [-0.19, 2.94, 29.63], [-2.54, 9.96, 7.24], [-5.44, 3.86, 8.05], [4.55, 7.35, 8.06], [-5.31, 6.18, 7.13], [1.23, 9.68, 9.46], [1.48, 7.07, 9.39], [-1.27, 3.65, 9.59], [-8.66, 6.42, 9.76], [-4.97, 6.36, 11.61], [-5.05, 14.33, 11.74], [0.01, 10.72, 11.76], [-2.61, 9.73, 11.91], [-3.88, 13.32, 13.81], [-1.26, 3.58, 13.96], [1.27, 7.17, 13.96], [-3.71, 2.81, 14.11], [-2.44, 9.98, 16.0], [0.01, 10.75, 16.15], [5.07, 7.17, 16.15], [-5.15, 6.15, 16.3], [1.19, 9.73, 18.2], [1.27, 7.17, 18.35], [-1.26, 3.58, 18.35], [-8.77, 6.39, 18.5], [-4.97, 6.39, 20.39], [5.07, 7.17, 20.54], [0.01, 10.75, 20.54], [-2.61, 9.73, 20.69], [-3.88, 13.32, 22.59], [-1.26, 3.58, 22.74], [1.27, 7.17, 22.74], [-3.71, 2.81, 22.89], [-2.37, 9.98, 24.69], [-5.01, 3.57, 24.97], [5.04, 7.17, 24.91], [-5.15, 6.14, 25.06], [1.13, 9.66, 27.03], [1.18, 7.11, 27.12], [-1.33, 3.43, 27.04], [-8.89, 6.52, 27.33], [-5.54, 6.05, 28.95], [-2.96, 6.73, 29.12], [0.23, 10.34, 29.75], [-2.43, 9.32, 28.96], [-4.7, 10.27, 43.27], [-2.72, 8.53, 42.98], [-5.32, 7.89, 42.35], [-1.61, 5.68, 42.29], [-4.11, 12.19, 41.74], [-1.65, 10.4, 41.46], [-2.74, 7.54, 40.66], [-4.22, 9.73, 40.66], [-5.14, 6.77, 40.09], [-2.63, 12.18, 39.69], [-5.26, 11.43, 39.05], [-1.69, 9.26, 39.05], [-4.2, 8.58, 38.34], [-1.65, 6.81, 38.1], [-2.7, 11.13, 37.39], [-4.23, 6.12, 37.42], [-5.15, 10.35, 36.76], [-2.63, 8.61, 36.35], [-5.26, 7.83, 35.75], [-1.69, 5.68, 35.74], [-4.18, 12.16, 35.04], [-1.65, 10.38, 34.74], [-2.72, 7.56, 34.08], [-4.26, 9.72, 34.08], [-5.2, 6.8, 33.48], [-2.55, 12.16, 33.06], [-5.35, 11.4, 32.45], [-1.69, 9.24, 32.32], [-4.21, 8.58, 31.78], [-1.58, 6.84, 31.49], [-2.97, 11.08, 30.87], [-4.01, 6.11, 31.18], [0.36, 3.1, 43.27], [-7.79, 8.53, 42.98], [-0.26, 0.72, 42.35], [-6.68, 5.68, 42.29], [0.95, 5.02, 41.74], [-6.71, 10.4, 41.46], [-7.81, 7.54, 40.66], [0.84, 2.57, 40.66], [-5.13, 13.94, 40.09], [2.43, 5.01, 39.69], [-0.19, 4.27, 39.05], [-6.75, 9.26, 39.05], [0.86, 1.41, 38.34], [-6.72, 6.81, 38.1], [2.36, 3.96, 37.39], [-4.22, 13.28, 37.42], [-0.09, 3.19, 36.76], [-7.69, 8.61, 36.35], [-0.19, 0.66, 35.74], [-6.77, 5.67, 35.72], [0.88, 4.98, 35.08], [-6.73, 10.36, 34.75], [-7.79, 7.53, 34.02], [0.83, 2.52, 34.07], [-5.18, 13.94, 33.46], [2.41, 5.0, 33.04], [-0.14, 4.26, 32.47], [-6.86, 9.2, 32.26], [0.84, 1.38, 31.69], [-6.63, 6.72, 31.41], [2.15, 3.98, 30.75], [-4.1, 13.3, 30.94], [0.37, 10.27, 43.27], [2.35, 8.53, 42.98], [-0.26, 7.89, 42.35], [3.45, 5.68, 42.29], [-4.11, 5.02, 41.74], [-1.65, 3.24, 41.46], [2.32, 7.54, 40.66], [0.85, 9.73, 40.66], [-0.07, 6.77, 40.09], [-2.64, 5.01, 39.69], [-5.26, 4.27, 39.05], [-1.69, 2.09, 39.05], [0.87, 8.58, 38.34], [3.42, 6.81, 38.1], [-2.71, 3.96, 37.39], [0.84, 6.12, 37.42], [-0.08, 10.35, 36.76], [2.44, 8.61, 36.35], [-0.18, 7.84, 35.75], [3.38, 5.65, 35.71], [-4.2, 5.0, 35.06], [-1.64, 3.2, 34.75], [2.35, 7.53, 34.08], [0.85, 9.72, 34.13], [-0.07, 6.79, 33.48], [-2.51, 5.03, 33.15], [-5.21, 4.18, 32.41], [-1.74, 2.06, 32.33], [0.86, 8.61, 31.79], [3.42, 6.82, 31.51], [-2.5, 4.0, 30.86], [0.76, 6.25, 30.83]], "relaxed_positions_A": [[-0.02, 2.8, 7.24], [2.16, 3.86, 8.05], [-3.05, 7.35, 8.06], [2.29, 6.18, 7.13], [-6.37, 9.68, 9.46], [-6.12, 7.07, 9.39], [-3.8, 10.81, 9.59], [-1.06, 6.42, 9.76], [2.63, 6.36, 11.61], [-2.52, 7.16, 11.74], [-7.59, 10.72, 11.76], [-0.08, 2.56, 11.91], [-1.35, 6.15, 13.81], [-3.79, 10.75, 13.96], [-6.33, 7.17, 13.96], [-6.24, 9.98, 14.11], [0.09, 2.81, 16.0], [2.54, 3.58, 16.15], [-2.53, 7.17, 16.15], [2.45, 6.15, 16.3], [-6.41, 9.73, 18.2], [-6.33, 7.17, 18.35], [-3.79, 10.75, 18.35], [-1.17, 6.39, 18.5], [2.63, 6.39, 20.39], [-2.53, 7.17, 20.54], [2.54, 3.58, 20.54], [-0.08, 2.56, 20.69], [-1.35, 6.15, 22.59], [-3.79, 10.75, 22.74], [-6.33, 7.17, 22.74], [-6.24, 9.98, 22.89], [0.15, 2.79, 24.75], [-7.54, 10.74, 24.98], [-2.52, 7.18, 24.94], [2.42, 6.12, 25.07], [-6.34, 9.83, 27.15], [-6.41, 7.32, 26.91], [-3.73, 10.87, 26.97], [-1.23, 6.24, 27.27], [2.68, 6.08, 28.94], [-0.22, 0.34, 29.31], [-5.54, 10.42, 29.96], [-0.21, 2.92, 29.68], [-2.54, 9.96, 7.24], [-5.44, 3.86, 8.05], [4.55, 7.35, 8.06], [-5.31, 6.18, 7.13], [1.23, 9.68, 9.46], [1.48, 7.07, 9.39], [-1.27, 3.65, 9.59], [-8.66, 6.42, 9.76], [-4.97, 6.36, 11.61], [-5.05, 14.33, 11.74], [0.01, 10.72, 11.76], [-2.61, 9.73, 11.91], [-3.88, 13.32, 13.81], [-1.26, 3.58, 13.96], [1.27, 7.17, 13.96], [-3.71, 2.81, 14.11], [-2.44, 9.98, 16.0], [0.01, 10.75, 16.15], [5.07, 7.17, 16.15], [-5.15, 6.15, 16.3], [1.19, 9.73, 18.2], [1.27, 7.17, 18.35], [-1.26, 3.58, 18.35], [-8.77, 6.39, 18.5], [-4.97, 6.39, 20.39], [5.07, 7.17, 20.54], [0.01, 10.75, 20.54], [-2.61, 9.73, 20.69], [-3.88, 13.32, 22.59], [-1.26, 3.58, 22.74], [1.27, 7.17, 22.74], [-3.71, 2.81, 22.89], [-2.37, 10.0, 24.69], [-5.0, 3.56, 24.97], [5.02, 7.17, 24.9], [-5.14, 6.13, 25.05], [1.14, 9.66, 27.03], [1.18, 7.13, 27.1], [-1.3, 3.43, 27.06], [-8.86, 6.57, 27.32], [-5.51, 6.03, 28.94], [-2.94, 6.7, 29.14], [0.22, 10.33, 29.74], [-2.47, 9.3, 29.0], [-4.74, 10.28, 43.29], [-2.77, 8.54, 43.0], [-5.37, 7.9, 42.37], [-1.66, 5.69, 42.31], [-4.15, 12.2, 41.76], [-1.7, 10.41, 41.48], [-2.79, 7.55, 40.68], [-4.27, 9.74, 40.68], [-5.19, 6.78, 40.11], [-2.68, 12.19, 39.71], [-5.3, 11.44, 39.07], [-1.74, 9.27, 39.07], [-4.24, 8.59, 38.36], [-1.7, 6.82, 38.12], [-2.75, 11.14, 37.41], [-4.28, 6.13, 37.44], [-5.2, 10.36, 36.78], [-2.67, 8.62, 36.37], [-5.33, 7.82, 35.76], [-1.72, 5.67, 35.77], [-4.19, 12.15, 35.04], [-1.66, 10.38, 34.76], [-2.76, 7.58, 34.08], [-4.28, 9.71, 34.1], [-5.21, 6.82, 33.5], [-2.55, 12.2, 33.09], [-5.38, 11.4, 32.47], [-1.67, 9.21, 32.37], [-4.19, 8.61, 31.74], [-1.57, 6.82, 31.51], [-2.97, 11.09, 30.89], [-4.0, 6.11, 31.22], [0.32, 3.11, 43.29], [-7.84, 8.54, 43.0], [-0.31, 0.73, 42.37], [-6.73, 5.69, 42.31], [0.91, 5.03, 41.76], [-6.76, 10.41, 41.48], [-7.86, 7.55, 40.68], [0.79, 2.58, 40.68], [-5.18, 13.95, 40.11], [2.38, 5.02, 39.71], [-0.24, 4.28, 39.07], [-6.8, 9.27, 39.07], [0.82, 1.42, 38.36], [-6.76, 6.82, 38.12], [2.31, 3.97, 37.41], [-4.27, 13.29, 37.44], [-0.14, 3.2, 36.78], [-7.74, 8.62, 36.37], [-0.26, 0.65, 35.76], [-6.79, 5.66, 35.75], [0.87, 4.97, 35.08], [-6.76, 10.36, 34.77], [-7.79, 7.55, 34.02], [0.82, 2.51, 34.09], [-5.18, 13.95, 33.49], [2.38, 5.01, 33.06], [-0.18, 4.2, 32.46], [-6.82, 9.2, 32.28], [0.91, 1.36, 31.68], [-6.59, 6.72, 31.39], [2.11, 3.98, 30.76], [-4.08, 13.3, 30.95], [0.32, 10.28, 43.29], [2.3, 8.54, 43.0], [-0.3, 7.9, 42.37], [3.4, 5.69, 42.31], [-4.16, 5.03, 41.76], [-1.7, 3.25, 41.48], [2.28, 7.55, 40.68], [0.8, 9.74, 40.68], [-0.12, 6.78, 40.11], [-2.68, 5.02, 39.71], [-5.31, 4.28, 39.07], [-1.74, 2.1, 39.07], [0.82, 8.59, 38.36], [3.37, 6.82, 38.12], [-2.75, 3.97, 37.41], [0.79, 6.13, 37.44], [-0.13, 10.36, 36.78], [2.39, 8.62, 36.37], [-0.24, 7.83, 35.76], [3.34, 5.65, 35.73], [-4.2, 5.0, 35.06], [-1.66, 3.2, 34.75], [2.32, 7.56, 34.09], [0.83, 9.73, 34.15], [-0.09, 6.78, 33.5], [-2.5, 5.04, 33.17], [-5.27, 4.18, 32.4], [-1.77, 2.04, 32.34], [0.86, 8.61, 31.78], [3.44, 6.8, 31.52], [-2.53, 4.01, 30.86], [0.79, 6.26, 30.89]], "largest_force_eV_per_A": 0.014}, "notes_on_the_results": {"warnings": ["The joined cell has rearranged, moving an atom of In in CuInTe₂ by 2.2 Å, and another search could end elsewhere."]}, "run_times": ["structure search with the learned potential PET-MAD and D3 (184 atoms): 717 s on 16 vCPUs (AMD EPYC).", "r²SCAN+rVV10 potentials and edges of a bulk crystal in our DFT code (8 atoms): 7 s on 16 vCPUs (AMD EPYC).", "HSE06 band edges of a bulk crystal in our DFT code (8 atoms): 14 s on 16 vCPUs (AMD EPYC).", "r²SCAN+rVV10 relaxation of a slab in our DFT code, 7 runs (88 to 184 atoms): 169 to 1,272 s each on 16 vCPUs (Intel Xeon).", "r²SCAN+rVV10 single point of a slab in our DFT code, 3 runs (184 atoms): 572 to 661 s each on 60 vCPUs (Intel Xeon).", "r²SCAN+rVV10 single point of a slab in our DFT code, 4 runs (88 to 96 atoms): 306 to 405 s each on 16 vCPUs (Intel Xeon)."]}